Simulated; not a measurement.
{"series": "Guests on sites of C at the antiphase boundary on (1 1 0) in zinc-blende SiC", "what_changes": "the guest", "about": "These values are gathered from the members' own records, and the series may have further members that aren't given here. A pair of members is compared in the methods that have both. The methods disagree on it if two put it in opposite orders, each by more than any stated margin, and it's otherwise too close to tell if one is within that margin. Signs are counted likewise. A percentage is null where the mean size is within the margin. Agreement between methods doesn't show that they're right.", "quantities": [{"quantity": "the segregation energy on the site nearest the fault's middle, in eV", "methods_and_checks": ["Each energy is against a site far from the fault, and is negative where the fault binds the guest. r²SCAN relaxed a member in our DFT code, with plane waves and PAW, and any other functional is a single point on that structure, scaled to its own volume but for HSE06 and TASK. No segregation energy has been checked against a measurement."], "members": [{"member": "B on a site of C, at a charge of −1", "note": "The two farthest sites differ by 0.048 eV, or 4% of the largest energy near the fault, so the reference is that uncertain.", "r2SCAN": -1.122, "HSE06": -1.11, "PBEsol": -1.049}, {"member": "N on a site of C, at a charge of +1", "note": "The two farthest sites differ by 0.027 eV, or 4% of the largest energy near the fault, so the reference is that uncertain.", "r2SCAN": 0.723, "HSE06": 0.736, "PBEsol": 0.708}, {"member": "O on a site of C, neutral", "note": "In HSE06 our DFT code warned of gap_may_close. That is a numerical caution on a cell with little or no gap, and not a finding.", "r2SCAN": -1.844, "HSE06": -1.823, "PBEsol": -1.123}, {"member": "Al on a site of C, at a charge of −1", "note": "The two farthest sites differ by 0.185 eV, or 5% of the largest energy near the fault, so the reference is that uncertain.", "r2SCAN": -3.913, "HSE06": -3.813, "PBEsol": -3.534}, {"member": "Si on a site of C, neutral", "note": "The two farthest sites differ by 0.132 eV, or 5% of the largest energy near the fault, so the reference is that uncertain.", "r2SCAN": -2.626, "HSE06": -2.564, "PBEsol": -2.387}, {"member": "P on a site of C, at a charge of +1", "note": "The two farthest sites differ by 0.090 eV, or 6% of the largest energy near the fault, so the reference is that uncertain.", "r2SCAN": -1.443, "HSE06": -1.397, "PBEsol": -1.288}, {"member": "S on a site of C, neutral", "note": "In HSE06 our DFT code warned of excitonic_instability and gap_may_close. That is a numerical caution on a cell with little or no gap, and not a finding. The two farthest sites differ by 0.029 eV, or 7% of the largest energy near the fault, so the reference is that uncertain. At some sites the cell has almost no gap, so a level is partly filled, and the guest needn't have the cell's charge.", "r2SCAN": -0.394, "HSE06": -0.328, "PBEsol": -0.252}, {"member": "Ge on a site of C, neutral", "note": "The two farthest sites differ by 0.142 eV, or 6% of the largest energy near the fault, so the reference is that uncertain.", "r2SCAN": -2.283, "HSE06": -2.266, "PBEsol": -2.076}, {"member": "As on a site of C, at a charge of +1", "note": "The two farthest sites differ by 0.118 eV, or 8% of the largest energy near the fault, so the reference is that uncertain.", "r2SCAN": -1.49, "HSE06": -1.458, "PBEsol": -1.328, "r2SCAN in VASP": -1.503}], "agreement": {"margin": 0.01, "all methods": {"on_each_member's_sign": {"agree": 9, "disagree": 0}, "on_each_pair's_order": {"agree": 34, "disagree": 2}}, "HSE06 against r2SCAN": {"on_each_member's_sign": {"agree": 9, "disagree": 0}, "on_each_pair's_order": {"agree": 36, "disagree": 0}, "mean_difference": 0.041, "mean_absolute_difference_as_percent_of_the_mean_size": 2.3, "mean_absolute_difference_in_changes_between_members_as_percent_of_their_mean_size": 2.2}, "PBEsol against r2SCAN": {"on_each_member's_sign": {"agree": 9, "disagree": 0}, "on_each_pair's_order": {"agree": 34, "disagree": 2}, "mean_difference": 0.229, "mean_absolute_difference_as_percent_of_the_mean_size": 13.2, "mean_absolute_difference_in_changes_between_members_as_percent_of_their_mean_size": 14.7}}}, {"quantity": "the segregation energy on the next site, 2.4 Å from the fault's middle, in eV", "methods_and_checks": ["Each energy is against a site far from the fault, and is negative where the fault binds the guest. r²SCAN relaxed a member in our DFT code, with plane waves and PAW, and any other functional is a single point on that structure, scaled to its own volume but for HSE06 and TASK. No segregation energy has been checked against a measurement."], "members": [{"member": "B on a site of C, at a charge of −1", "note": "The two farthest sites differ by 0.048 eV, or 4% of the largest energy near the fault, so the reference is that uncertain.", "r2SCAN": 0.024, "HSE06": 0.026, "PBEsol": 0.011}, {"member": "N on a site of C, at a charge of +1", "note": "The two farthest sites differ by 0.027 eV, or 4% of the largest energy near the fault, so the reference is that uncertain.", "r2SCAN": -0.057, "HSE06": -0.059, "PBEsol": -0.053}, {"member": "O on a site of C, neutral", "note": "In HSE06 our DFT code warned of gap_may_close. That is a numerical caution on a cell with little or no gap, and not a finding.", "r2SCAN": 0.084, "HSE06": 0.088, "PBEsol": 0.134}, {"member": "Al on a site of C, at a charge of −1", "note": "The two farthest sites differ by 0.185 eV, or 5% of the largest energy near the fault, so the reference is that uncertain.", "r2SCAN": -0.009, "HSE06": 0.01, "PBEsol": -0.063}, {"member": "Si on a site of C, neutral", "note": "The two farthest sites differ by 0.132 eV, or 5% of the largest energy near the fault, so the reference is that uncertain.", "r2SCAN": 0.068, "HSE06": 0.079, "PBEsol": 0.045}, {"member": "P on a site of C, at a charge of +1", "note": "The two farthest sites differ by 0.090 eV, or 6% of the largest energy near the fault, so the reference is that uncertain.", "r2SCAN": 0.098, "HSE06": 0.106, "PBEsol": 0.085}, {"member": "S on a site of C, neutral", "note": "In HSE06 our DFT code warned of excitonic_instability and gap_may_close. That is a numerical caution on a cell with little or no gap, and not a finding. The two farthest sites differ by 0.029 eV, or 7% of the largest energy near the fault, so the reference is that uncertain. At some sites the cell has almost no gap, so a level is partly filled, and the guest needn't have the cell's charge.", "r2SCAN": 0.26, "HSE06": 0.322, "PBEsol": 0.249}, {"member": "Ge on a site of C, neutral", "note": "The two farthest sites differ by 0.142 eV, or 6% of the largest energy near the fault, so the reference is that uncertain.", "r2SCAN": 0.098, "HSE06": 0.106, "PBEsol": 0.073}, {"member": "As on a site of C, at a charge of +1", "note": "The two farthest sites differ by 0.118 eV, or 8% of the largest energy near the fault, so the reference is that uncertain.", "r2SCAN": 0.127, "HSE06": 0.134, "PBEsol": 0.11, "r2SCAN in VASP": 0.129}], "agreement": {"margin": 0.01, "all methods": {"on_each_member's_sign": {"agree": 8, "disagree": 0, "too_close_to_tell": 1}, "on_each_pair's_order": {"agree": 30, "disagree": 3, "too_close_to_tell": 3}}, "HSE06 against r2SCAN": {"on_each_member's_sign": {"agree": 8, "disagree": 0, "too_close_to_tell": 1}, "on_each_pair's_order": {"agree": 34, "disagree": 0, "too_close_to_tell": 2}, "mean_difference": 0.0132, "mean_absolute_difference_as_percent_of_the_mean_size": 14.9, "mean_absolute_difference_in_changes_between_members_as_percent_of_their_mean_size": 17.4}, "PBEsol against r2SCAN": {"on_each_member's_sign": {"agree": 8, "disagree": 0, "too_close_to_tell": 1}, "on_each_pair's_order": {"agree": 31, "disagree": 3, "too_close_to_tell": 2}, "mean_difference": -0.0113, "mean_absolute_difference_as_percent_of_the_mean_size": 25.5, "mean_absolute_difference_in_changes_between_members_as_percent_of_their_mean_size": 28.6}}}]}